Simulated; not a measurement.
{"series": "Reactions of CrO2Cl2 in the gas: addition at Cr–O", "what_changes": "the other molecule", "about": "These values are gathered from the members' own records, and the series may have further members that aren't given here. A pair of members is compared in the methods that have both. The methods disagree on it if two put it in opposite orders, each by more than any stated margin, and it's otherwise too close to tell if one is within that margin. Signs are counted likewise. A percentage is null where the mean size is within the margin. Agreement between methods doesn't show that they're right.", "quantities": [{"quantity": "the reaction's enthalpy at 298 K, in kJ/mol", "methods_and_checks": ["Single points in def2-TZVPD in PySCF, on ωB97X-D3(BJ) structures (or in a few cases ωB97X-V's) that the learned potential OrbMol-v2 proposed, with harmonic thermal terms. Each is one reaction of free molecules in the gas, which was listed by rule, and the pair may react faster in another way. Against measurements on small molecules, ωB97M-V missed three of our five marks. Its reaction enthalpies are off by 7 kJ/mol on average (8%) in 27 cases with no transition metal, which passed, and by 20 (24%) in 14 with one, which missed. Its 16 rates of abstraction are off threefold on average, which passed. Its 12 other rates are off twentyfold, and their changes between like cases by 106%, which missed. The worst are its only two of transition metals: Ti(NMe2)4 with NH3 is ten million times too slow, for no known reason, and Fe(CO)4 with H2, which changes spin, 20,000 times too fast. Its 20 activation energies are off by 7 kJ/mol (42%), which missed. In that order CCSD(T), which lacks that Ti case, is off by 6%, 16%, elevenfold, eightfold and 21%. Four more cases have no calculated rate. Nearly all the rates are of silanes and germanes, and none is of Mo, W, Ru, Rh or Ir, nor of an exchange between centres, a silylation, an addition to an oxo or a transfer of O."], "members": [{"member": "CrO2Cl2 + BCl3 → CrO(BCl2O)Cl3", "note": "Its own record has doubts.", "ωB97M-V": 57.2, "PW6B95-D3(BJ)": 40.1, "PBE0-D3(BJ)": 44.1, "r²SCAN-D4": 31.2}, {"member": "CrO2Cl2 + CH3OH → CrO(CH3O)(OH)Cl2", "note": "Its own record has doubts.", "ωB97M-V": 51.7, "PW6B95-D3(BJ)": 45.3, "PBE0-D3(BJ)": 43.1, "r²SCAN-D4": 24.1}, {"member": "CrO2Cl2 + H2O → CrO(OH)2Cl2", "note": "Its own record has doubts.", "ωB97M-V": 90.5, "PW6B95-D3(BJ)": 83.5, "PBE0-D3(BJ)": 80.7, "r²SCAN-D4": 61.2}, {"member": "CrO2Cl2 + HCl → CrO(OH)Cl3", "note": "Its own record has doubts.", "ωB97M-V": 93.0, "PW6B95-D3(BJ)": 80.5, "PBE0-D3(BJ)": 79.2, "r²SCAN-D4": 68.9}, {"member": "CrO2Cl2 + HI → CrO(OH)Cl2I (CrO(OH)Cl2I as a triplet)", "note": "Its own record has doubts.", "ωB97M-V": -47.7, "PW6B95-D3(BJ)": -52.4, "PBE0-D3(BJ)": -50.5, "r²SCAN-D4": -2.5}, {"member": "CrO2Cl2 + N2H4 → CrO(NH2NH)(OH)Cl2", "note": "Its own record has doubts.", "ωB97M-V": -135.3, "PW6B95-D3(BJ)": -130.5, "PBE0-D3(BJ)": -132.3, "r²SCAN-D4": -92.3}, {"member": "CrO2Cl2 + NH3 → CrO(NH2)(OH)Cl2", "note": "Its own record has doubts.", "ωB97M-V": 22.4, "PW6B95-D3(BJ)": 25.4, "PBE0-D3(BJ)": 21.7, "r²SCAN-D4": 56.3}, {"member": "CrO2Cl2 + SiH2Cl2 → CrO(SiH2ClO)Cl3", "note": "Its own record has doubts.", "ωB97M-V": 75.9, "PW6B95-D3(BJ)": 62.2, "PBE0-D3(BJ)": 67.4, "r²SCAN-D4": 57.3}], "agreement": {"margin": 4.0, "all methods": {"on_each_member's_sign": {"agree": 7, "disagree": 0, "too_close_to_tell": 1}, "on_each_pair's_order": {"agree": 22, "disagree": 3, "too_close_to_tell": 3}}, "PW6B95-D3(BJ) against ωB97M-V": {"on_each_member's_sign": {"agree": 8, "disagree": 0}, "on_each_pair's_order": {"agree": 26, "disagree": 1, "too_close_to_tell": 1}, "mean_difference": -6.7, "mean_absolute_difference_as_percent_of_the_mean_size": 12.1, "mean_absolute_difference_in_changes_between_members_as_percent_of_their_mean_size": 10.6}, "PBE0-D3(BJ) against ωB97M-V": {"on_each_member's_sign": {"agree": 8, "disagree": 0}, "on_each_pair's_order": {"agree": 26, "disagree": 0, "too_close_to_tell": 2}, "mean_difference": -6.79, "mean_absolute_difference_as_percent_of_the_mean_size": 10.5, "mean_absolute_difference_in_changes_between_members_as_percent_of_their_mean_size": 8.2}, "r²SCAN-D4 against ωB97M-V": {"on_each_member's_sign": {"agree": 7, "disagree": 0, "too_close_to_tell": 1}, "on_each_pair's_order": {"agree": 23, "disagree": 2, "too_close_to_tell": 3}, "mean_difference": -0.437, "mean_absolute_difference_as_percent_of_the_mean_size": 43.2, "mean_absolute_difference_in_changes_between_members_as_percent_of_their_mean_size": 43.2}}}, {"quantity": "the enthalpy of the fastest path's highest saddle over the free reactants at 298 K, in kJ/mol", "methods_and_checks": ["Single points in def2-TZVPD in PySCF, on ωB97X-D3(BJ) structures (or in a few cases ωB97X-V's) that the learned potential OrbMol-v2 proposed, with harmonic thermal terms. Each is one reaction of free molecules in the gas, which was listed by rule, and the pair may react faster in another way. Against measurements on small molecules, ωB97M-V missed three of our five marks. Its reaction enthalpies are off by 7 kJ/mol on average (8%) in 27 cases with no transition metal, which passed, and by 20 (24%) in 14 with one, which missed. Its 16 rates of abstraction are off threefold on average, which passed. Its 12 other rates are off twentyfold, and their changes between like cases by 106%, which missed. The worst are its only two of transition metals: Ti(NMe2)4 with NH3 is ten million times too slow, for no known reason, and Fe(CO)4 with H2, which changes spin, 20,000 times too fast. Its 20 activation energies are off by 7 kJ/mol (42%), which missed. In that order CCSD(T), which lacks that Ti case, is off by 6%, 16%, elevenfold, eightfold and 21%. Four more cases have no calculated rate. Nearly all the rates are of silanes and germanes, and none is of Mo, W, Ru, Rh or Ir, nor of an exchange between centres, a silylation, an addition to an oxo or a transfer of O."], "members": [{"member": "CrO2Cl2 + BCl3 → CrO(BCl2O)Cl3", "note": "Its own record has doubts.", "ωB97M-V": 65.1, "PW6B95-D3(BJ)": 49.7, "PBE0-D3(BJ)": 48.4, "r²SCAN-D4": 39.0}, {"member": "CrO2Cl2 + CH3OH → CrO(CH3O)(OH)Cl2", "note": "Its own record has doubts.", "ωB97M-V": 134.1, "PW6B95-D3(BJ)": 123.1, "PBE0-D3(BJ)": 118.0, "r²SCAN-D4": 95.6}, {"member": "CrO2Cl2 + H2O → CrO(OH)2Cl2", "note": "Its own record has doubts.", "ωB97M-V": 139.1, "PW6B95-D3(BJ)": 131.7, "PBE0-D3(BJ)": 125.5, "r²SCAN-D4": 105.8}, {"member": "CrO2Cl2 + NH3 → CrO(NH2)(OH)Cl2", "note": "Its own record has doubts.", "ωB97M-V": 143.6, "PW6B95-D3(BJ)": 137.0, "PBE0-D3(BJ)": 128.5, "r²SCAN-D4": 118.1}, {"member": "CrO2Cl2 + SiH2Cl2 → CrO(SiH2ClO)Cl3", "note": "Its own record has doubts.", "ωB97M-V": 127.1, "PW6B95-D3(BJ)": 106.3, "PBE0-D3(BJ)": 108.8, "r²SCAN-D4": 93.6}], "agreement": {"margin": 4.0, "all methods": {"on_each_member's_sign": {"agree": 5, "disagree": 0}, "on_each_pair's_order": {"agree": 8, "disagree": 0, "too_close_to_tell": 2}}, "PW6B95-D3(BJ) against ωB97M-V": {"on_each_member's_sign": {"agree": 5, "disagree": 0}, "on_each_pair's_order": {"agree": 10, "disagree": 0}, "mean_difference": -12.2, "mean_absolute_difference_as_percent_of_the_mean_size": 10.0, "mean_absolute_difference_in_changes_between_members_as_percent_of_their_mean_size": 21.5}, "PBE0-D3(BJ) against ωB97M-V": {"on_each_member's_sign": {"agree": 5, "disagree": 0}, "on_each_pair's_order": {"agree": 9, "disagree": 0, "too_close_to_tell": 1}, "mean_difference": -16.0, "mean_absolute_difference_as_percent_of_the_mean_size": 13.1, "mean_absolute_difference_in_changes_between_members_as_percent_of_their_mean_size": 6.5}, "r²SCAN-D4 against ωB97M-V": {"on_each_member's_sign": {"agree": 5, "disagree": 0}, "on_each_pair's_order": {"agree": 9, "disagree": 0, "too_close_to_tell": 1}, "mean_difference": -31.4, "mean_absolute_difference_as_percent_of_the_mean_size": 25.8, "mean_absolute_difference_in_changes_between_members_as_percent_of_their_mean_size": 19.8}}}]}